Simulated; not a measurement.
{"material": "Fm-3m ThN(100) on P-43m Cu₃NbSe₄(100)", "family": "metals on semiconductors and insulators", "design": {"substrate": "Cu3NbSe4", "film": "ThN", "fit": 1}, "method": "One abrupt interface between two stoichiometric slabs in vacuum, at 0 K, with the film strained to the substrate. Indices are on the axes of each space group's standard setting. Each crystal was relaxed beforehand in r²SCAN+rVV10 in VASP. The learned potential PET-MAD ranked its faces and endings, and with D3 chose the arrangement, and but for magnetic metals and some other magnets set the film's thinning and inner displacements and each slab's far face, which DFT holds as they are. r²SCAN+rVV10 in our DFT code (PAW, 480 eV, dipole correction) relaxed up to 6 Å on each side of the interface, and the same atoms of each slab alone, for up to three pairs of endings. The values are those of the pair with the highest work of separation less the cost of its two cuts, which is the potential's less what the bare slabs gain in DFT. That pair's bare substrate is then looked up in a table, made once beforehand, of the slabs that this library's calculations relaxed for the same cut of that face. The lowest in the same cell and on the same k-mesh is taken, unless one on another mesh, or in a smaller cell that tiles this one, is clearly lower. Any with more paired anions is passed over. The table's slab is run as it stands, in this cell and on this k-mesh, and here it's 0.21 J/m² lower than the search's own. So the work of separation, the substrate's bare levels and the dipole are that slab's. The bare film is the search's own, and may not be its lowest. The field that carries the joined cell's band edges to the interface is still fitted with the search's own slab. Band edges are those of the unstrained bulk crystals in HSE06, plus any spin–orbit shift, lined up by the atoms' potentials in each slab's middle, and followed to the interface along any field there. The spin–orbit shifts of Cu₃NbSe₄ are from r²SCAN in VASP.", "check_against_measurements": {"summary": "The barriers were compared with published measurements on 249 pairs, whatever face was measured and with a pair's two barriers related by its measured gap, and were 0.45 eV off for electrons and 0.53 for holes (root mean square), with the largest misses on wide gaps. Their differences between two substrates under one metal beat predicting none, though for electrons only narrowly without the gaps of over 5 eV, but those between two metals on one substrate didn't: they were 0.44 eV off against 0.38, though 70% of those measured at 0.2 eV or more had the right sign. The works were compared with those of 62 pairs, mostly from liquid drops on ceramics or glass and then raised by 28% (the median by which the solid metals' calculated surface energies exceed their liquids' measured surface tensions), and were 0.76 J/m² too high on average, most of all on nitrides, SiC and diamond, and their differences were worse than predicting none (1.04 against 0.54 J/m²). The dipole is unchecked. Where two metals' barriers were calculated to differ by 0.65 eV or more, the measured difference was typically a third of that, so a ranking of metals is the calculation's, and may not hold in real contacts. The 25 electron barriers that were calculated at 0.6 eV or less, with 1.5 eV or more for holes, were 0.5 eV too low on average. About a fifth of the library was added after this comparison: most of its magnets, ordered alloys and semimetals, every crystal of over 24 atoms, and those with Pr, Nd or a noble gas. Eleven electron barriers with those metals, seven of them Cr's, were then 0.77 eV off, or 0.43 without Cr on BN, which was 2.2 eV too low. Three more were stopped unfinished.", "properties": {"electron barrier": {"bar": "missed, with an error in a change of substrate of 0.63 eV, against a bar of 0.40 and 1.31 for predicting no change", "least_change_taken_as_resolved": "0.65 eV"}, "hole barrier": {"bar": "missed, with an error in a change of substrate of 0.80 eV, against a bar of 0.40 and 1.71 for predicting no change", "least_change_taken_as_resolved": "0.8 eV"}}, "failed": {"a barrier's change between two metals on one substrate": "an error of 0.44 eV, against a bar of 0.40 and 0.38 for predicting no change", "work of separation": "an error in a change of 1.04 J/m², against a bar of 0.45 and 0.54 for predicting no change"}}, "known_limit": "Against measurements of liquid metals on crystals with a gap, this method's works of separation did worse than predicting no change. They are those of ideal, clean faces, and can be many times the measured ones, above all on diamond, SiC and nitrides.", "warnings": ["Nothing tests how far the two crystals would react in time, or whether this interface could be grown. Other faces, endings or oxygen contents can give very different values."], "caution": "Some of these results are doubtful; see the notes after them.", "substrate": {"formula": "Cu3NbSe4", "space_group": "P-43m", "lattice_lengths_A": [5.622, 5.622, 5.622], "face": "(100)", "cells_in_the_ending": 2, "outer_planes_before_relaxing": "Cu, Se₄ at 1.4 Å, Cu₄Nb₂ at 2.8 Å", "on_the_relaxed_bare_face": "each element's outermost atom lies at a depth of 0.0 Å for Se, 1.4 Å for Cu and 1.4 Å for Nb", "hse06_gap_eV": 2.15, "r2scan_rvv10_gap_without_spin_orbit_coupling_eV": 1.51, "spin_orbit_coupling_included": true, "bare_ionisation_energy_eV": 6.2, "bare_electron_affinity_eV": 4.06}, "film": {"formula": "ThN", "space_group": "Fm-3m", "lattice_lengths_A": [5.16, 5.16, 5.16], "face": "(100)", "cells_in_the_ending": 1, "outer_planes_before_relaxing": "ThN, ThN at 2.6 Å", "on_the_relaxed_bare_face": "each element's outermost atom lies at a depth of 0.0 Å for N and 0.0 Å for Th", "note": "The lattice lengths are the unstrained crystal's, and the bare levels the strained film's.", "bare_work_function_eV": 2.56}, "fit": "5 cells of ThN(100) on 2 of Cu₃NbSe₄(100), with [031] along [011], in 63.2 Å² and 114 atoms; the film is strained by −2.5% and −2.5% in the plane and +2.1% along its normal", "values": {"electron_barrier_eV": 0.34, "hole_barrier_eV": 1.81, "work_of_separation_J_per_m2": 1.25, "shortest_distance_across_A": 1.9, "interface_dipole_eV": -1.84}, "standard_errors": {}, "definitions": {"electron_barrier_eV": "The substrate's conduction edge less the Fermi level.", "hole_barrier_eV": "The Fermi level less the substrate's valence edge.", "work_of_separation_J_per_m2": "The energy to part the interface into two relaxed slabs, with the film still strained.", "shortest_distance_across_A": "The shortest distance between an atom of the substrate and one of the film.", "interface_dipole_eV": "How far joining raises the film's levels against the substrate's, from where a common vacuum level puts them."}, "search": ["the learned potential PET-MAD, with D3's dispersion, relaxed 32 placings, and has a work of separation of 1.79 J/m² for this one, against its own bare slabs", "Cu₃NbSe₄(100) is made neutral by a partly filled outer plane, and ends, before relaxing and in 2 cells of its face, in Cu, Se₄ at 1.4 Å, Cu₄Nb₂ at 2.8 Å", "ThN ends, before relaxing and in one cell of its face, in ThN, ThN at 2.6 Å"], "other_endings": [], "bonding": "shortest distance across 1.90 Å (N–Cu, the film's atom first); contacts within 1.17 times their covalent radii and 0.7 Å of both atoms' shortest: N–Cu 1.6 per nm² at 1.90 Å, Th–Se 9.5 per nm² at 3.15–3.30 Å", "structure": {"cell_A": [[5.622, 5.622, 0.0], [-5.622, 5.622, 0.0], [0.0, 0.0, 48.0]], "symbols": "Cu Se Se Se Se Cu Cu Nb Cu Cu Nb Se Se Se Se Cu Cu Se Se Se Se Cu Cu Nb Cu Cu Nb Se Se Se Se Cu Cu Se Se Se Se Cu Cu Nb Cu Cu Nb Se Se Se Se Cu Cu Se Se Se Se Cu Cu Nb Cu Cu Nb Se Se Se Se Cu Th N Th N Th N Th N Th N Th N Th N Th N Th N Th N Th N Th N Th N Th N Th N Th N Th N Th N Th N Th N Th N Th N Th N Th N Th N", "substrate_atoms": 64, "positions_from_the_learned_potential_A": [[2.8, 2.81, 7.03], [-1.38, 9.87, 8.17], [1.37, 1.38, 8.17], [-1.38, 4.24, 8.15], [1.38, 7.0, 8.15], [0.01, 8.38, 9.57], [2.76, 5.63, 9.57], [2.81, 2.81, 9.62], [-0.01, 2.86, 9.57], [-2.77, 5.61, 9.57], [2.81, 8.43, 9.48], [1.39, 4.22, 11.01], [-1.4, 7.01, 11.0], [1.41, 9.83, 10.94], [4.21, 7.03, 10.94], [2.81, 2.81, 12.36], [2.81, 8.43, 12.36], [-1.4, 9.85, 13.76], [1.4, 1.4, 13.76], [-1.4, 4.23, 13.76], [1.4, 7.02, 13.76], [0.0, 8.43, 15.17], [2.81, 5.62, 15.17], [2.81, 2.81, 15.17], [0.0, 2.81, 15.17], [-2.81, 5.62, 15.17], [2.81, 8.43, 15.17], [1.4, 4.23, 16.59], [-1.4, 7.02, 16.59], [-4.23, 4.23, 16.59], [-1.4, 1.4, 16.59], [2.81, 2.81, 17.98], [2.81, 8.43, 17.98], [-1.4, 9.85, 19.38], [1.4, 1.4, 19.38], [-1.4, 4.23, 19.38], [1.4, 7.02, 19.38], [0.0, 8.43, 20.8], [2.81, 5.62, 20.8], [2.81, 2.81, 20.8], [0.0, 2.81, 20.8], [-2.81, 5.62, 20.8], [2.81, 8.43, 20.8], [1.4, 4.23, 22.21], [-1.4, 7.02, 22.21], [-4.23, 4.23, 22.21], [-1.4, 1.4, 22.21], [-2.81, 8.44, 23.62], [-2.8, 2.82, 23.56], [4.16, 4.27, 25.02], [-4.15, 6.99, 25.03], [-1.33, 4.23, 24.93], [1.34, 7.03, 24.93], [-0.02, 8.45, 26.32], [2.66, 5.62, 26.36], [2.82, 2.82, 26.47], [0.03, 2.81, 26.32], [-2.64, 5.64, 26.36], [-2.81, 2.82, 26.27], [1.31, 4.15, 27.93], [-1.3, 7.11, 27.93], [-4.22, 4.31, 27.73], [4.23, 6.96, 27.74], [-2.81, 2.81, 28.92], [-3.93, 5.06, 40.97], [-2.8, 2.81, 40.87], [-2.8, 2.81, 38.39], [-3.93, 5.06, 38.53], [-3.93, 5.06, 35.84], [2.82, 8.43, 35.84], [2.82, 8.43, 33.29], [-3.94, 5.06, 33.15], [-3.93, 5.11, 30.68], [-2.8, 2.81, 30.83], [-0.55, 3.93, 40.97], [0.57, 1.69, 40.87], [0.57, 1.68, 38.39], [-0.55, 3.93, 38.53], [-0.56, 3.93, 35.84], [0.57, 1.68, 35.84], [0.58, 1.69, 33.3], [-0.56, 3.93, 33.08], [-0.46, 3.93, 30.61], [0.59, 1.7, 30.8], [0.57, 7.3, 40.97], [1.7, 5.06, 40.87], [1.69, 5.05, 38.39], [0.57, 7.31, 38.53], [0.57, 7.3, 35.84], [1.69, 5.06, 35.84], [1.69, 5.05, 33.3], [0.57, 7.31, 33.08], [0.48, 7.3, 30.61], [1.69, 5.14, 30.9], [3.94, 6.18, 40.97], [-0.55, 9.56, 40.87], [-0.56, 9.55, 38.39], [3.94, 6.18, 38.53], [3.94, 6.18, 35.84], [-0.56, 9.55, 35.84], [-0.58, 9.54, 33.3], [3.95, 6.18, 33.15], [3.94, 6.13, 30.67], [-0.58, 9.55, 30.8], [-2.8, 8.43, 40.97], [-1.68, 6.18, 40.87], [-1.68, 6.18, 38.39], [-2.8, 8.43, 38.53], [-2.81, 8.43, 35.84], [-1.68, 6.18, 35.84], [-1.68, 6.18, 33.3], [-2.81, 8.43, 33.09], [-2.8, 8.43, 30.48], [-1.68, 6.11, 30.89]], "relaxed_positions_A": [[2.8, 2.81, 7.03], [-1.38, 9.87, 8.17], [1.37, 1.38, 8.17], [-1.38, 4.24, 8.15], [1.38, 7.0, 8.15], [0.01, 8.38, 9.57], [2.76, 5.63, 9.57], [2.81, 2.81, 9.62], [-0.01, 2.86, 9.57], [-2.77, 5.61, 9.57], [2.81, 8.43, 9.48], [1.39, 4.22, 11.01], [-1.4, 7.01, 11.0], [1.41, 9.83, 10.94], [4.21, 7.03, 10.94], [2.81, 2.81, 12.36], [2.81, 8.43, 12.36], [-1.4, 9.85, 13.76], [1.4, 1.4, 13.76], [-1.4, 4.23, 13.76], [1.4, 7.02, 13.76], [0.0, 8.43, 15.17], [2.81, 5.62, 15.17], [2.81, 2.81, 15.17], [0.0, 2.81, 15.17], [-2.81, 5.62, 15.17], [2.81, 8.43, 15.17], [1.4, 4.23, 16.59], [-1.4, 7.02, 16.59], [-4.23, 4.23, 16.59], [-1.4, 1.4, 16.59], [2.81, 2.81, 17.98], [2.81, 8.43, 17.98], [-1.4, 9.85, 19.38], [1.4, 1.4, 19.38], [-1.4, 4.23, 19.38], [1.4, 7.02, 19.38], [0.0, 8.43, 20.8], [2.81, 5.62, 20.8], [2.81, 2.81, 20.8], [0.0, 2.81, 20.8], [-2.81, 5.62, 20.8], [2.81, 8.43, 20.8], [1.4, 4.23, 22.21], [-1.4, 7.02, 22.21], [-4.23, 4.23, 22.21], [-1.4, 1.4, 22.21], [-2.81, 8.44, 23.61], [-2.81, 2.81, 23.56], [4.18, 4.25, 25.0], [-4.17, 7.0, 25.0], [-1.34, 4.24, 24.93], [1.35, 7.01, 24.93], [-0.01, 8.44, 26.32], [2.66, 5.59, 26.4], [2.82, 2.82, 26.46], [0.02, 2.82, 26.32], [-2.65, 5.66, 26.4], [-2.81, 2.81, 26.3], [1.3, 4.13, 27.93], [-1.29, 7.12, 27.93], [-4.25, 4.3, 27.71], [4.26, 6.95, 27.71], [-2.81, 2.81, 28.92], [-3.93, 5.06, 41.08], [-2.8, 2.81, 40.98], [-2.8, 2.81, 38.5], [-3.93, 5.06, 38.65], [-3.93, 5.06, 35.95], [2.82, 8.43, 35.95], [2.82, 8.43, 33.35], [-3.94, 5.07, 33.28], [-3.94, 5.07, 30.75], [-2.81, 2.81, 30.82], [-0.55, 3.93, 41.08], [0.57, 1.69, 40.98], [0.57, 1.68, 38.5], [-0.55, 3.93, 38.65], [-0.56, 3.93, 35.95], [0.57, 1.68, 35.95], [0.58, 1.69, 33.37], [-0.56, 3.94, 33.22], [-0.5, 3.94, 30.7], [0.62, 1.7, 30.85], [0.57, 7.31, 41.08], [1.7, 5.06, 40.98], [1.69, 5.06, 38.5], [0.57, 7.31, 38.65], [0.57, 7.31, 35.95], [1.69, 5.06, 35.95], [1.69, 5.05, 33.38], [0.57, 7.3, 33.22], [0.5, 7.3, 30.7], [1.72, 5.09, 30.94], [3.94, 6.18, 41.08], [-0.55, 9.56, 40.98], [-0.56, 9.55, 38.5], [3.94, 6.18, 38.65], [3.94, 6.18, 35.95], [-0.56, 9.56, 35.95], [-0.57, 9.54, 33.37], [3.95, 6.17, 33.28], [3.94, 6.16, 30.75], [-0.61, 9.54, 30.85], [-2.8, 8.43, 41.08], [-1.68, 6.19, 40.98], [-1.68, 6.18, 38.5], [-2.8, 8.43, 38.65], [-2.81, 8.43, 35.95], [-1.68, 6.18, 35.95], [-1.69, 6.19, 33.38], [-2.81, 8.43, 33.16], [-2.81, 8.43, 30.53], [-1.71, 6.15, 30.93]], "largest_force_eV_per_A": 0.063}, "notes_on_the_results": {"warnings": ["Cu₃NbSe₄'s bare levels, and so the dipole, are those of its partly filled plane, and may be far from a real surface's. So may the line-up, where the crystals hardly bond.", "Alone, the slab of Cu₃NbSe₄ has rearranged, moving an atom of Cu by 4.0 Å. Its bare levels are that slab's, and the work is measured against it.", "The method joins the film to the table's slab again only where under 0.5 J/m² of work is left, so this joined cell is the search's own, and may not be the lowest. A lower one would have a higher work, and could have another line-up and dipole.", "The comparison with measurements had each search's own bare slabs and joined cell, so it doesn't test a work that is found this way."]}, "run_times": ["structure search with the learned potential PET-MAD and D3 (114 atoms): 128 s on 16 vCPUs (Intel Xeon).", "r²SCAN+rVV10 potentials and edges of a bulk crystal in our DFT code (8 atoms): 6 s on 16 vCPUs (AMD EPYC).", "HSE06 band edges of a bulk crystal in our DFT code (8 atoms): 23 s on 16 vCPUs (AMD EPYC).", "r²SCAN+rVV10 relaxation of a slab in our DFT code, 2 runs (50 to 114 atoms): 349 to 1,897 s each on 16 vCPUs (AMD EPYC, Intel Xeon).", "r²SCAN+rVV10 single point of a slab in our DFT code, 2 runs (50 to 114 atoms): 125 to 3,494 s each on 16 vCPUs (AMD EPYC, Intel Xeon).", "r²SCAN+rVV10 relaxation of a slab in our DFT code (64 atoms): 72 s on 16 vCPUs (AMD EPYC).", "r²SCAN+rVV10 single point of a slab in our DFT code (64 atoms): 110 s on 16 vCPUs (AMD EPYC).", "r²SCAN+rVV10 single point of the table's slab in our DFT code (64 atoms): 110 s on 16 vCPUs (Intel Xeon).", "HSE06 band edges of Cu₃NbSe₄, at listed points and over the zone, in our DFT code (8 atoms): 19 s on 16 vCPUs (AMD EPYC)."]}